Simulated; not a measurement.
{"solid": "RhP2", "about": "A crystal that was tested as a rival to conductors in their atomic layer deposition. It may be unstable, or no solid at these temperatures. It was relaxed from a database's structure, with no shaking. No other forms were searched, so this needn't be the lowest or the usual one.", "method": "Plane-wave PAW DFT, with no Hubbard U or spin–orbit coupling. rev-vdW-DF2 made the structures, and the other functionals are single points on those. Each energy had a search for lower electronic states, and is extrapolated to no smearing. optB88-vdW is close kin to rev-vdW-DF2, so their agreement shows little, and RPBE has no dispersion, which leaves layered and molecular crystals strained or unbound. Every functional's thermal terms come from rev-vdW-DF2's harmonic phonons (by phonopy), at a fixed volume, with no electronic, magnetic or configurational entropy. Melting, sublimation and other changes of phase are ignored.", "lab_check": "This sort of solid hasn't been checked against measurements here.", "formation_in_eV_an_atom": {"from": "solid Rh and black phosphorus", "static_energy": {"rev-vdW-DF2": -0.684, "r²SCAN+rVV10": -0.749, "optB88-vdW": -0.652, "RPBE": -0.657}, "agreement_on_that": "The methods agree on the sign, and range over 0.10 eV an atom, or 14% of their mean.", "enthalpy_at_298_K": {"rev-vdW-DF2": -0.68, "r²SCAN+rVV10": -0.746, "optB88-vdW": -0.649, "RPBE": -0.653}, "free_energy_at_200_°C": {"rev-vdW-DF2": -0.651, "r²SCAN+rVV10": -0.717, "optB88-vdW": -0.62, "RPBE": -0.625}, "free_energy_at_300_°C": {"rev-vdW-DF2": -0.645, "r²SCAN+rVV10": -0.711, "optB88-vdW": -0.613, "RPBE": -0.618}, "free_energy_at_400_°C": {"rev-vdW-DF2": -0.638, "r²SCAN+rVV10": -0.704, "optB88-vdW": -0.607, "RPBE": -0.612}}, "in_rev-vdW-DF2": {"space_group": "P2_1/c (14)", "volume_in_Å³_an_atom": 15.22, "shortest_distances_in_Å": {"P–P": 2.231, "P–Rh": 2.333, "Rh–Rh": 2.835}, "structure": {"cell": {"a_Å": 5.778, "b_Å": 5.827, "c_Å": 5.875, "alpha": 90.0, "beta": 112.61, "gamma": 90.0}, "fractional_positions": "P 0.1601 0.8789 0.8674; P 0.8399 0.3789 0.6326; P 0.8399 0.1211 0.1326; P 0.1601 0.6211 0.3674; P 0.3343 0.3767 0.1875; P 0.6657 0.8767 0.3125; P 0.6657 0.6233 0.8125; P 0.3343 0.1233 0.6875; Rh 0.2720 0.4988 0.7900; Rh 0.7280 0.9988 0.7100; Rh 0.7280 0.5012 0.2100; Rh 0.2720 0.0012 0.2900"}, "phonons": {"atoms_in_the_supercell": 36, "highest_in_cm⁻¹_with_no_LO–TO_splitting": 476, "zero_point_energy_in_eV_an_atom": 0.055, "entropy_at_298_K_in_J/K_a_mole_of_formula_units": 61.0}}, "Kohn–Sham_gap_in_eV_on_the_k-mesh,_which_can_miss_the_band_edges_or_a_crossing": {"rev-vdW-DF2": 0.47, "r²SCAN+rVV10": 0.53, "optB88-vdW": 0.46, "RPBE": 0.47}, "run_times": ["rev-vdW-DF2 relaxation of a crystal (12 atoms): 26 s on 16 vCPUs (AMD EPYC).", "rev-vdW-DF2 single point, with a search for lower electronic states (12 atoms): 32 s on 16 vCPUs (AMD EPYC).", "r²SCAN+rVV10 single point, with a search for lower electronic states (12 atoms): 56 s on 16 vCPUs (AMD EPYC).", "optB88-vdW single point, with a search for lower electronic states (12 atoms): 34 s on 16 vCPUs (AMD EPYC).", "RPBE single point, with a search for lower electronic states (12 atoms): 29 s on 16 vCPUs (AMD EPYC).", "rev-vdW-DF2 forces for phonopy's finite displacements, in the DFT code (36 atoms): 176 s on 16 vCPUs (AMD EPYC)."]}